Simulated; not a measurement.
{"material": "Fm-3m YN(100) on Pm-3m SrTiO₃(100)", "family": "junctions of semiconductors and insulators", "design": {"substrate": "SrTiO3", "film": "YN", "fit": 1}, "method": "One abrupt interface between two stoichiometric slabs in vacuum, at 0 K, with the film strained to the substrate. Indices are on the axes of each space group's standard setting. Each crystal was relaxed beforehand in r²SCAN+rVV10 in VASP. The learned potential PET-MAD ranked its faces and endings, and with D3 chose the arrangement, and but for magnetic metals and some other magnets set the film's thinning and inner displacements and each slab's far face, which DFT holds as they are. r²SCAN+rVV10 in our DFT code (PAW, 480 eV, dipole correction) relaxed up to 6 Å on each side of the interface, and the same atoms of each slab alone, for up to three pairs of endings. The values are those of the pair with the highest work of separation less the cost of its two cuts, which is the potential's less what the bare slabs gain in DFT. Band edges are those of the unstrained bulk crystals in HSE06, plus any spin–orbit shift from r²SCAN in VASP, lined up by the atoms' potentials in each slab's middle, and followed to the interface along any field there.", "check_against_measurements": {"summary": "The valence offsets were compared with published measurements on 103 pairs, whatever face was measured, and the conduction offsets on 40, many of them derived from measured gaps. They were 0.91 and 0.93 eV off (root mean square). Half of the valence offsets were within 0.38 eV, but 19 missed by over 1 eV, and the worst by 3.9 eV. Sorted afterwards, those with a face that is said to be made neutral by a partly filled plane, or with a warning of a field, did no better than predicting no change, and those with a gap of over 6 eV were about 1.2 eV off. The work and the dipole are unchecked. About a fifth of the library was added after this comparison: most of its magnets, ordered alloys and semimetals, every crystal of over 24 atoms, and those with Pr, Nd or a noble gas.", "properties": {"valence offset": {"bar": "missed, with a mean error in a change of 0.92 eV, against a bar of 0.35 and 1.76 for predicting no change", "least_change_taken_as_resolved": "0.95 eV"}, "conduction offset": {"bar": "missed, with a mean error in a change of 0.70 eV, against a bar of 0.35 and 1.42 for predicting no change", "least_change_taken_as_resolved": "0.95 eV"}}}, "known_limit": "Our DFT code often warns that a k-mesh, which is shifted off Γ, lacks the crystal's symmetry. For 107 bulk crystals with that warning, the HSE06 gaps were within 0.1 eV of VASP's. Its effect on the slabs is untested.", "warnings": ["Nothing tests how far the two crystals would react in time, or whether this interface could be grown. Other faces, endings or oxygen contents can give very different values."], "substrate": {"formula": "SrTiO3", "space_group": "Pm-3m", "lattice_lengths_A": [3.902, 3.902, 3.902], "face": "(100)", "cells_in_the_ending": 1, "outer_planes_before_relaxing": "TiO₂, SrO at 2.0 Å", "on_the_relaxed_bare_face": "each element's outermost atom lies at a depth of 0.0 Å for O, 0.1 Å for Ti and 1.8 Å for Sr", "hse06_gap_eV": 3.34, "r2scan_rvv10_gap_without_spin_orbit_coupling_eV": 2.27, "spin_orbit_coupling_included": true, "bare_ionisation_energy_eV": 7.14, "bare_electron_affinity_eV": 3.81}, "film": {"formula": "YN", "space_group": "Fm-3m", "lattice_lengths_A": [4.887, 4.887, 4.887], "face": "(100)", "cells_in_the_ending": 1, "outer_planes_before_relaxing": "YN, YN at 2.4 Å", "on_the_relaxed_bare_face": "each element's outermost atom lies at a depth of 0.0 Å for Y and 0.0 Å for N", "note": "The lattice lengths are the unstrained crystal's, and the bare levels the strained film's.", "hse06_gap_eV": 1.06, "r2scan_rvv10_gap_without_spin_orbit_coupling_eV": 0.55, "spin_orbit_coupling_included": true, "bare_ionisation_energy_eV": 4.12, "bare_electron_affinity_eV": 3.05}, "fit": "5 cells of YN(100) on 4 of SrTiO₃(100), with [031] along [010], in 60.9 Å² and 200 atoms; the film is strained by +1.0% and +1.0% in the plane and −0.2% along its normal", "values": {"valence_offset_eV": 1.57, "conduction_offset_eV": -0.7, "work_of_separation_J_per_m2": 1.38, "shortest_distance_across_A": 2.01, "interface_dipole_eV": -1.46, "alignment": "straddling (type I), with the lower conduction edge in YN and the higher valence edge in YN"}, "standard_errors": {}, "definitions": {"valence_offset_eV": "The film's valence edge less the substrate's.", "conduction_offset_eV": "The film's conduction edge less the substrate's.", "work_of_separation_J_per_m2": "The energy to part the interface into two relaxed slabs, with the film still strained.", "shortest_distance_across_A": "The shortest distance between an atom of the substrate and one of the film.", "interface_dipole_eV": "How far joining raises the film's levels against the substrate's, from where a common vacuum level puts them."}, "search": ["the learned potential PET-MAD, with D3's dispersion, relaxed 32 placings of 2 pairs of endings, and has a work of separation of 1.50 J/m² for this one", "SrTiO₃ ends, before relaxing and in one cell of its face, in TiO₂, SrO at 2.0 Å", "YN ends, before relaxing and in one cell of its face, in YN, YN at 2.4 Å"], "other_endings": ["in the same DFT with SrTiO₃ ending in SrO, TiO₂ at 2.0 Å, which ranks 0.74 J/m² behind: valence offset +1.70 eV, conduction offset −0.57 eV, dipole +1.22 eV and work of separation 0.64 J/m², with a bare ionisation energy of 4.60 eV for SrTiO₃ and Y–O nearest across (its joined cell's furthest atom, of Sr, moved 0.28 Å)"], "bonding": "shortest distance across 2.01 Å (N–Ti, the film's atom first); contacts within 1.17 times their covalent radii and 0.7 Å of both atoms' shortest: N–Ti 6.6 per nm² at 2.01–2.54 Å, Y–O 13.1 per nm² at 2.30–2.84 Å, Y–Ti 3.3 per nm² at 2.98–2.99 Å", "structure": {"cell_A": [[7.804, 0.0, 0.0], [0.0, 7.804, 0.0], [0.0, 0.0, 56.0]], "symbols": "Sr O Ti O O Sr O Ti O O Sr O Ti O O Sr O Ti O O Sr O Ti O O Sr O Ti O O Sr O Ti O O Sr O Ti O O Sr O Ti O O Sr O Ti O O Sr O Ti O O Sr O Ti O O Sr O Ti O O Sr O Ti O O Sr O Ti O O Sr O Ti O O Sr O Ti O O Sr O Ti O O Sr O Ti O O Sr O Ti O O Y N Y N Y N Y N Y N Y N Y N Y N Y N Y N Y N Y N Y N Y N Y N Y N Y N Y N Y N Y N Y N Y N Y N Y N Y N Y N Y N Y N Y N Y N Y N Y N Y N Y N Y N Y N Y N Y N Y N Y N Y N Y N Y N Y N Y N Y N Y N Y N Y N Y N", "substrate_atoms": 100, "positions_from_the_learned_potential_A": [[0.0, 0.0, 7.36], [1.95, 1.95, 7.15], [1.95, 1.95, 9.05], [7.8, 1.95, 9.1], [1.95, 7.8, 9.09], [0.0, 0.0, 11.1], [1.95, 1.95, 11.06], [1.95, 1.95, 13.0], [0.0, 1.95, 13.0], [1.95, 0.0, 13.0], [0.0, 0.0, 14.95], [1.95, 1.95, 14.95], [1.95, 1.95, 16.9], [0.0, 1.95, 16.9], [1.95, 0.0, 16.9], [0.0, 0.0, 18.85], [1.95, 1.95, 18.85], [1.93, 1.94, 20.76], [0.03, 1.93, 20.77], [1.99, 7.78, 20.76], [7.79, 7.76, 22.9], [2.0, 1.76, 22.74], [2.24, 1.74, 24.58], [0.13, 2.05, 24.76], [1.99, 7.7, 24.79], [0.0, 3.9, 7.36], [1.95, 5.85, 7.15], [1.95, 5.85, 9.05], [7.8, 5.85, 9.1], [1.95, 3.9, 9.09], [0.0, 3.9, 11.1], [1.95, 5.85, 11.06], [1.95, 5.85, 13.0], [0.0, 5.85, 13.0], [1.95, 3.9, 13.0], [0.0, 3.9, 14.95], [1.95, 5.85, 14.95], [1.95, 5.85, 16.9], [0.0, 5.85, 16.9], [1.95, 3.9, 16.9], [0.0, 3.9, 18.85], [1.95, 5.85, 18.85], [1.93, 5.87, 20.78], [7.79, 5.87, 20.75], [1.93, 3.87, 20.83], [7.78, 3.95, 22.66], [1.76, 5.8, 22.75], [1.76, 5.53, 24.68], [7.69, 5.74, 24.79], [2.1, 3.74, 24.56], [3.91, 0.0, 7.36], [5.85, 1.95, 7.15], [5.85, 1.95, 9.05], [3.9, 1.95, 9.1], [5.85, 7.8, 9.09], [3.9, 0.0, 11.1], [5.85, 1.95, 11.06], [5.85, 1.95, 13.0], [3.9, 1.95, 13.0], [5.85, 0.0, 13.0], [3.9, 0.0, 14.95], [5.85, 1.95, 14.95], [5.85, 1.95, 16.9], [3.9, 1.95, 16.9], [5.85, 0.0, 16.9], [3.9, 0.0, 18.85], [5.85, 1.95, 18.85], [5.85, 1.95, 20.75], [3.93, 1.97, 20.83], [5.83, 0.03, 20.78], [3.93, 7.77, 22.66], [6.03, 2.02, 22.76], [6.07, 2.23, 24.61], [4.05, 2.01, 24.58], [5.83, 0.14, 24.77], [3.91, 3.9, 7.36], [5.85, 5.85, 7.15], [5.85, 5.85, 9.05], [3.9, 5.85, 9.1], [5.85, 3.9, 9.09], [3.9, 3.9, 11.1], [5.85, 5.85, 11.06], [5.85, 5.85, 13.0], [3.9, 5.85, 13.0], [5.85, 3.9, 13.0], [3.9, 3.9, 14.95], [5.85, 5.85, 14.95], [5.85, 5.85, 16.9], [3.9, 5.85, 16.9], [5.85, 3.9, 16.9], [3.9, 3.9, 18.85], [5.85, 5.85, 18.85], [5.86, 5.87, 20.82], [3.88, 5.83, 20.83], [5.89, 3.92, 20.81], [3.92, 3.93, 22.67], [5.84, 5.99, 22.74], [5.52, 6.07, 24.8], [3.74, 5.82, 24.51], [5.67, 4.04, 24.63], [4.76, 6.24, 48.85], [3.97, 3.9, 48.82], [5.54, 0.78, 46.49], [4.76, 6.24, 46.5], [4.76, 6.25, 44.04], [2.42, 7.03, 44.04], [3.98, 3.9, 41.61], [4.76, 6.25, 41.61], [4.76, 6.25, 39.17], [7.1, 5.47, 39.17], [5.54, 0.78, 36.73], [4.76, 6.25, 36.73], [4.76, 6.25, 34.29], [2.42, 7.03, 34.29], [5.54, 0.78, 31.85], [4.76, 6.25, 31.85], [4.77, 6.19, 29.4], [7.12, 5.43, 29.43], [5.61, 0.59, 27.06], [5.12, 6.09, 26.8], [6.32, 3.12, 48.85], [5.54, 0.78, 48.82], [7.1, 5.46, 46.49], [6.32, 3.12, 46.5], [6.32, 3.12, 44.04], [3.98, 3.9, 44.04], [5.54, 0.78, 41.61], [6.32, 3.12, 41.61], [6.32, 3.12, 39.17], [0.86, 2.34, 39.17], [7.1, 5.47, 36.73], [6.32, 3.12, 36.73], [6.32, 3.12, 34.29], [3.98, 3.9, 34.29], [7.1, 5.47, 31.85], [6.32, 3.12, 31.85], [6.26, 3.12, 29.38], [0.81, 2.41, 29.44], [7.33, 5.5, 27.07], [6.16, 2.8, 27.01], [1.64, 4.68, 48.85], [0.85, 2.34, 48.82], [2.42, 7.03, 46.49], [1.63, 4.68, 46.5], [1.64, 4.69, 44.04], [7.1, 5.47, 44.04], [0.86, 2.34, 41.61], [1.64, 4.69, 41.61], [1.64, 4.69, 39.17], [3.98, 3.9, 39.17], [2.42, 7.03, 36.73], [1.64, 4.69, 36.73], [1.64, 4.69, 34.29], [7.1, 5.47, 34.29], [2.42, 7.03, 31.85], [1.64, 4.69, 31.85], [1.71, 4.69, 29.37], [3.97, 3.93, 29.45], [2.35, 7.26, 27.04], [1.79, 5.03, 26.92], [3.2, 1.56, 48.85], [2.41, 7.02, 48.82], [3.98, 3.9, 46.49], [3.19, 1.56, 46.5], [3.2, 1.56, 44.04], [0.86, 2.34, 44.04], [2.42, 7.03, 41.61], [3.2, 1.56, 41.61], [3.2, 1.56, 39.17], [5.54, 0.78, 39.17], [3.98, 3.9, 36.73], [3.2, 1.56, 36.73], [3.2, 1.56, 34.29], [0.86, 2.34, 34.29], [3.98, 3.9, 31.85], [3.2, 1.56, 31.85], [3.19, 1.62, 29.38], [5.49, 0.72, 29.44], [3.96, 3.82, 26.52], [2.88, 1.71, 27.02], [0.08, 7.8, 48.85], [7.1, 5.46, 48.82], [0.86, 2.34, 46.49], [0.07, 0.0, 46.5], [0.08, 0.0, 44.04], [5.54, 0.78, 44.04], [7.1, 5.47, 41.61], [0.08, 0.0, 41.61], [0.08, 0.0, 39.17], [2.42, 7.03, 39.17], [0.86, 2.34, 36.73], [0.08, 0.0, 36.73], [0.08, 0.0, 34.29], [5.54, 0.78, 34.29], [0.86, 2.34, 31.85], [0.08, 0.0, 31.85], [0.07, 7.8, 29.51], [2.48, 7.06, 29.43], [0.64, 2.27, 27.05], [0.08, 0.0, 27.29]], "relaxed_positions_A": [[0.0, 0.0, 7.36], [1.95, 1.95, 7.15], [1.95, 1.95, 9.05], [7.8, 1.95, 9.1], [1.95, 7.8, 9.09], [0.0, 0.0, 11.1], [1.95, 1.95, 11.06], [1.95, 1.95, 13.0], [0.0, 1.95, 13.0], [1.95, 0.0, 13.0], [0.0, 0.0, 14.95], [1.95, 1.95, 14.95], [1.95, 1.95, 16.9], [0.0, 1.95, 16.9], [1.95, 0.0, 16.9], [0.0, 0.0, 18.85], [1.95, 1.95, 18.85], [1.92, 1.94, 20.77], [0.03, 1.92, 20.77], [2.0, 7.78, 20.75], [7.79, 7.74, 22.95], [2.0, 1.74, 22.75], [2.23, 1.76, 24.58], [0.12, 2.07, 24.77], [1.98, 7.72, 24.82], [0.0, 3.9, 7.36], [1.95, 5.85, 7.15], [1.95, 5.85, 9.05], [7.8, 5.85, 9.1], [1.95, 3.9, 9.09], [0.0, 3.9, 11.1], [1.95, 5.85, 11.06], [1.95, 5.85, 13.0], [0.0, 5.85, 13.0], [1.95, 3.9, 13.0], [0.0, 3.9, 14.95], [1.95, 5.85, 14.95], [1.95, 5.85, 16.9], [0.0, 5.85, 16.9], [1.95, 3.9, 16.9], [0.0, 3.9, 18.85], [1.95, 5.85, 18.85], [1.94, 5.88, 20.83], [7.78, 5.88, 20.75], [1.92, 3.86, 20.84], [7.8, 3.96, 22.68], [1.77, 5.82, 22.75], [1.76, 5.51, 24.79], [7.68, 5.73, 24.81], [2.11, 3.73, 24.53], [3.91, 0.0, 7.36], [5.85, 1.95, 7.15], [5.85, 1.95, 9.05], [3.9, 1.95, 9.1], [5.85, 7.8, 9.09], [3.9, 0.0, 11.1], [5.85, 1.95, 11.06], [5.85, 1.95, 13.0], [3.9, 1.95, 13.0], [5.85, 0.0, 13.0], [3.9, 0.0, 14.95], [5.85, 1.95, 14.95], [5.85, 1.95, 16.9], [3.9, 1.95, 16.9], [5.85, 0.0, 16.9], [3.9, 0.0, 18.85], [5.85, 1.95, 18.85], [5.85, 1.94, 20.77], [3.93, 1.98, 20.84], [5.82, 0.03, 20.79], [3.91, 7.75, 22.68], [6.02, 2.03, 22.76], [6.05, 2.24, 24.61], [4.05, 2.01, 24.61], [5.83, 0.14, 24.78], [3.91, 3.9, 7.36], [5.85, 5.85, 7.15], [5.85, 5.85, 9.05], [3.9, 5.85, 9.1], [5.85, 3.9, 9.09], [3.9, 3.9, 11.1], [5.85, 5.85, 11.06], [5.85, 5.85, 13.0], [3.9, 5.85, 13.0], [5.85, 3.9, 13.0], [3.9, 3.9, 14.95], [5.85, 5.85, 14.95], [5.85, 5.85, 16.9], [3.9, 5.85, 16.9], [5.85, 3.9, 16.9], [3.9, 3.9, 18.85], [5.85, 5.85, 18.85], [5.87, 5.86, 20.83], [3.88, 5.82, 20.83], [5.89, 3.91, 20.81], [3.92, 3.95, 22.68], [5.84, 5.97, 22.74], [5.5, 6.07, 24.84], [3.72, 5.82, 24.52], [5.65, 4.04, 24.65], [4.75, 6.28, 48.86], [3.97, 3.93, 48.82], [5.54, 0.82, 46.49], [4.75, 6.28, 46.51], [4.76, 6.28, 44.05], [2.41, 7.06, 44.05], [3.98, 3.94, 41.61], [4.76, 6.28, 41.61], [4.76, 6.28, 39.17], [7.1, 5.5, 39.17], [5.54, 0.82, 36.74], [4.76, 6.28, 36.74], [4.76, 6.28, 34.3], [2.41, 7.06, 34.3], [5.54, 0.82, 31.86], [4.76, 6.28, 31.86], [4.76, 6.23, 29.43], [7.14, 5.46, 29.43], [5.62, 0.62, 27.07], [5.12, 6.12, 26.81], [6.32, 3.15, 48.86], [5.53, 0.81, 48.82], [7.1, 5.5, 46.49], [6.31, 3.16, 46.51], [6.32, 3.16, 44.05], [3.98, 3.94, 44.05], [5.54, 0.82, 41.61], [6.32, 3.16, 41.61], [6.32, 3.16, 39.17], [0.85, 2.38, 39.17], [7.1, 5.5, 36.74], [6.32, 3.16, 36.74], [6.32, 3.16, 34.3], [3.98, 3.94, 34.3], [7.1, 5.5, 31.86], [6.32, 3.16, 31.86], [6.27, 3.15, 29.4], [0.8, 2.45, 29.45], [7.34, 5.56, 27.08], [6.15, 2.82, 27.03], [1.63, 4.71, 48.86], [0.85, 2.37, 48.82], [2.42, 7.06, 46.49], [1.63, 4.72, 46.51], [1.63, 4.72, 44.05], [7.1, 5.5, 44.05], [0.85, 2.38, 41.61], [1.63, 4.72, 41.61], [1.63, 4.72, 39.17], [3.98, 3.94, 39.17], [2.41, 7.06, 36.74], [1.63, 4.72, 36.74], [1.63, 4.72, 34.3], [7.1, 5.5, 34.3], [2.41, 7.06, 31.86], [1.63, 4.72, 31.86], [1.7, 4.72, 29.42], [3.96, 3.96, 29.45], [2.36, 7.33, 27.05], [1.79, 5.1, 26.81], [3.19, 1.59, 48.86], [2.41, 7.06, 48.82], [3.98, 3.94, 46.49], [3.19, 1.6, 46.51], [3.19, 1.6, 44.05], [0.85, 2.38, 44.05], [2.41, 7.06, 41.61], [3.19, 1.6, 41.61], [3.19, 1.6, 39.17], [5.54, 0.82, 39.17], [3.98, 3.94, 36.74], [3.19, 1.6, 36.74], [3.19, 1.6, 34.3], [0.85, 2.38, 34.3], [3.98, 3.94, 31.86], [3.19, 1.6, 31.86], [3.19, 1.66, 29.4], [5.49, 0.74, 29.45], [3.98, 3.82, 26.52], [2.86, 1.77, 27.04], [0.07, 7.84, 48.86], [7.09, 5.49, 48.82], [0.86, 2.38, 46.49], [0.07, 0.03, 46.51], [0.07, 0.04, 44.05], [5.54, 0.82, 44.05], [7.1, 5.5, 41.61], [0.07, 0.04, 41.61], [0.07, 0.04, 39.17], [2.41, 7.06, 39.17], [0.85, 2.38, 36.74], [0.07, 0.04, 36.74], [0.07, 0.04, 34.3], [5.54, 0.82, 34.3], [0.85, 2.38, 31.86], [0.07, 0.04, 31.86], [0.07, 7.84, 29.53], [2.47, 7.08, 29.43], [0.63, 2.3, 27.04], [0.08, 0.05, 27.29]], "largest_force_eV_per_A": 0.087}, "run_times": ["structure search with the learned potential PET-MAD and D3 (200 atoms): 596 s on 16 vCPUs (AMD EPYC).", "r²SCAN+rVV10 potentials and edges of a bulk crystal in our DFT code, 2 runs (2 to 5 atoms): 4 s each on 16 vCPUs (AMD EPYC).", "HSE06 band edges of a bulk crystal in our DFT code, 2 runs (2 to 5 atoms): 5 s each on 16 vCPUs (AMD EPYC, Intel Xeon).", "r²SCAN+rVV10 relaxation of a slab in our DFT code, 5 runs (100 to 200 atoms): 34 to 939 s each on 16 vCPUs (AMD EPYC, Intel Xeon).", "r²SCAN+rVV10 single point of a slab in our DFT code, 2 runs (200 atoms): 191 to 335 s each on 60 vCPUs (Intel Xeon).", "r²SCAN+rVV10 single point of a slab in our DFT code, 3 runs (100 atoms): 43 to 84 s each on 16 vCPUs (AMD EPYC)."]}